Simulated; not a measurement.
{"series": "Selective deposition: RuO₄ [ruthenium tetroxide] on a layer of aniline on each surface", "what_changes": "the surface", "about": "These values are gathered from the members' own records, and the series may have further members that aren't given here. A pair of members is compared in the methods that have both. The methods disagree on it if two put it in opposite orders, each by more than any stated margin, and it's otherwise too close to tell if one is within that margin. Signs are counted likewise. A percentage is null where the mean size is within the margin. Agreement between methods doesn't show that they're right.", "quantities": [{"quantity": "the whole precursor's adsorption energy on the full layer, in eV", "methods_and_checks": ["Plane-wave PAW DFT on slabs in the DFT code. Learned potentials proposed the structures, r²SCAN+rVV10 converged them, and any other method is a single point on those. Energies have no zero-point terms. Each member has the fastest of its searched reactions, by transition-state theory at 250 °C and 10 Pa, so the sort can change along the series. A product can fall back until its by-product leaves, or until a further step uses it up, which is assumed to take a second. An H atom that splits off an arriving molecule on a metal is assumed not to return. The layer is one packing in a small periodic cell, on an ideal slab, and a missing molecule repeats in every cell. A real layer has a range of gaps, and boundaries and dirt, and can spread aside to make room. A co-reactant can also change it, as by hydrolysing a silane's remaining ligands. So these numbers don't say whether a real film grows. No barrier in a layer has been checked against a measurement. Forty cases on layers were searched again, from another seed and with twice the effort. In r²SCAN+rVV10, 76 bound states moved by 0.06 eV on average (5% of the binding), and three were lower by 0.2 to 0.9 eV. 126 reactions' tops moved by 0.15 eV (13% of their mean distance from the gas's level): 12 were lower by 0.2 to 1.3 eV, and 14 higher by 0.2 to 1.0. So the fastest rate at 250 °C moved over a hundredfold on 17 of 75 faces. Both searches share their potentials and their rules for sites, and can miss the same path. These are calculated steps on ideal slabs, and no forecast of whether or where a film grows, even where the methods agree. A rule that we built on such steps called 22 of 50 published cases of selective deposition rightly (44%), where always saying “no selectivity” gets 25."], "members": [{"member": "bare Cu(111)", "r²SCAN+rVV10": -0.63, "rev-vdW-DF2": -0.55, "optB88-vdW": -0.66}, {"member": "bare Ru(0001)", "r²SCAN+rVV10": -4.75, "rev-vdW-DF2": -4.12, "optB88-vdW": -4.22}], "agreement": {"margin": 0.1, "all methods": {"on_each_member's_sign": {"agree": 2, "disagree": 0}, "on_each_pair's_order": {"agree": 1, "disagree": 0}}, "rev-vdW-DF2 against r²SCAN+rVV10": {"on_each_member's_sign": {"agree": 2, "disagree": 0}, "on_each_pair's_order": {"agree": 1, "disagree": 0}, "mean_difference": 0.355, "mean_absolute_difference_as_percent_of_the_mean_size": 13.2, "mean_absolute_difference_in_changes_between_members_as_percent_of_their_mean_size": 13.3}, "optB88-vdW against r²SCAN+rVV10": {"on_each_member's_sign": {"agree": 2, "disagree": 0}, "on_each_pair's_order": {"agree": 1, "disagree": 0}, "mean_difference": 0.25, "mean_absolute_difference_as_percent_of_the_mean_size": 10.4, "mean_absolute_difference_in_changes_between_members_as_percent_of_their_mean_size": 13.6}}}, {"quantity": "the energy of the fastest reaction's top on the full layer, from the reactants, in eV", "methods_and_checks": ["Plane-wave PAW DFT on slabs in the DFT code. Learned potentials proposed the structures, r²SCAN+rVV10 converged them, and any other method is a single point on those. Energies have no zero-point terms. Each member has the fastest of its searched reactions, by transition-state theory at 250 °C and 10 Pa, so the sort can change along the series. A product can fall back until its by-product leaves, or until a further step uses it up, which is assumed to take a second. An H atom that splits off an arriving molecule on a metal is assumed not to return. The layer is one packing in a small periodic cell, on an ideal slab, and a missing molecule repeats in every cell. A real layer has a range of gaps, and boundaries and dirt, and can spread aside to make room. A co-reactant can also change it, as by hydrolysing a silane's remaining ligands. So these numbers don't say whether a real film grows. No barrier in a layer has been checked against a measurement. Forty cases on layers were searched again, from another seed and with twice the effort. In r²SCAN+rVV10, 76 bound states moved by 0.06 eV on average (5% of the binding), and three were lower by 0.2 to 0.9 eV. 126 reactions' tops moved by 0.15 eV (13% of their mean distance from the gas's level): 12 were lower by 0.2 to 1.3 eV, and 14 higher by 0.2 to 1.0. So the fastest rate at 250 °C moved over a hundredfold on 17 of 75 faces. Both searches share their potentials and their rules for sites, and can miss the same path. These are calculated steps on ideal slabs, and no forecast of whether or where a film grows, even where the methods agree. A rule that we built on such steps called 22 of 50 published cases of selective deposition rightly (44%), where always saying “no selectivity” gets 25."], "members": [{"member": "bare Cu(111)", "note": "[C₆H₅N]H* + RuO₄ → [C₆H₅N]ORuO₂(OH)*, where the inhibitor's group is in square brackets.", "r²SCAN+rVV10": 0.08, "rev-vdW-DF2": 0.12, "optB88-vdW": 0.01}, {"member": "bare Ru(0001)", "note": "RuO₄ → RuO₃* + O*. It's taken to have no barrier, which DFT didn't test."}]}, {"quantity": "the whole precursor's adsorption energy on the layer with one molecule missing, in eV", "methods_and_checks": ["Plane-wave PAW DFT on slabs in the DFT code. Learned potentials proposed the structures, r²SCAN+rVV10 converged them, and any other method is a single point on those. Energies have no zero-point terms. Each member has the fastest of its searched reactions, by transition-state theory at 250 °C and 10 Pa, so the sort can change along the series. A product can fall back until its by-product leaves, or until a further step uses it up, which is assumed to take a second. An H atom that splits off an arriving molecule on a metal is assumed not to return. The layer is one packing in a small periodic cell, on an ideal slab, and a missing molecule repeats in every cell. A real layer has a range of gaps, and boundaries and dirt, and can spread aside to make room. A co-reactant can also change it, as by hydrolysing a silane's remaining ligands. So these numbers don't say whether a real film grows. No barrier in a layer has been checked against a measurement. Forty cases on layers were searched again, from another seed and with twice the effort. In r²SCAN+rVV10, 76 bound states moved by 0.06 eV on average (5% of the binding), and three were lower by 0.2 to 0.9 eV. 126 reactions' tops moved by 0.15 eV (13% of their mean distance from the gas's level): 12 were lower by 0.2 to 1.3 eV, and 14 higher by 0.2 to 1.0. So the fastest rate at 250 °C moved over a hundredfold on 17 of 75 faces. Both searches share their potentials and their rules for sites, and can miss the same path. These are calculated steps on ideal slabs, and no forecast of whether or where a film grows, even where the methods agree. A rule that we built on such steps called 22 of 50 published cases of selective deposition rightly (44%), where always saying “no selectivity” gets 25."], "members": [{"member": "bare Cu(111)", "note": "It binds more strongly beyond a barrier to its entry. It's held by a transfer of charge, with no bond, and so this depends on its coverage.", "r²SCAN+rVV10": -0.69, "rev-vdW-DF2": -0.53, "optB88-vdW": -0.7}, {"member": "bare Ru(0001)", "r²SCAN+rVV10": -4.7, "rev-vdW-DF2": -4.11, "optB88-vdW": -4.22}]}]}